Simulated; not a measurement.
{"series": "Competing phases: a (111) superlattice of perovskite SrTiO₃ and CaZrO₃, stress-free", "what_changes": "the number of planes of each", "about": "These values are gathered from the members' own records, and the series may have further members that aren't given here. A pair of members is compared in the methods that have both. The methods disagree on it if two put it in opposite orders, each by more than any stated margin, and it's otherwise too close to tell if one is within that margin. Signs are counted likewise. A percentage is null where the mean size is within the margin. Agreement between methods doesn't show that they're right.", "quantities": [{"quantity": "its energy over the compounds into which it could split, in meV per formula unit", "methods_and_checks": ["DFT in VASP at 0 K, in small ordered cells, from structures that the learned potential PET-MAD proposed. Each functional has its own relaxations, but for HSE06, which is on the r²SCAN+rVV10 structures. For such cells it has no check against measurements."], "members": [{"member": "3 and 1", "r²SCAN+rVV10": 108.4, "PBEsol": 91.9, "LDA": 107.1, "HSE06": 95.1}, {"member": "1 and 1", "r²SCAN+rVV10": 135.2, "PBEsol": 120.0, "LDA": 130.4, "HSE06": 123.5}, {"member": "2 and 2", "r²SCAN+rVV10": 133.0, "PBEsol": 106.0, "LDA": 125.2, "HSE06": 108.7}], "agreement": {"margin": 1.5, "all methods": {"on_each_member's_sign": {"agree": 3, "disagree": 0}, "on_each_pair's_order": {"agree": 3, "disagree": 0}}, "PBEsol against r²SCAN+rVV10": {"on_each_member's_sign": {"agree": 3, "disagree": 0}, "on_each_pair's_order": {"agree": 3, "disagree": 0}, "mean_difference": -19.6, "mean_absolute_difference_as_percent_of_the_mean_size": 15.6, "mean_absolute_difference_in_changes_between_members_as_percent_of_their_mean_size": 44.0}, "LDA against r²SCAN+rVV10": {"on_each_member's_sign": {"agree": 3, "disagree": 0}, "on_each_pair's_order": {"agree": 3, "disagree": 0}, "mean_difference": -4.63, "mean_absolute_difference_as_percent_of_the_mean_size": 3.7, "mean_absolute_difference_in_changes_between_members_as_percent_of_their_mean_size": 24.3}, "HSE06 against r²SCAN+rVV10": {"on_each_member's_sign": {"agree": 3, "disagree": 0}, "on_each_pair's_order": {"agree": 3, "disagree": 0}, "mean_difference": -16.4, "mean_absolute_difference_as_percent_of_the_mean_size": 13.1, "mean_absolute_difference_in_changes_between_members_as_percent_of_their_mean_size": 47.0}}}]}